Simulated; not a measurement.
{"series": "Clusters of 6 Sn atoms", "what_changes": "the substrate", "about": "These values are gathered from the members' own records, and the series may have further members that aren't given here. A pair of members is compared in the methods that have both. The methods disagree on it if two put it in opposite orders, each by more than any stated margin, and it's otherwise too close to tell if one is within that margin. Signs are counted likewise. A percentage is null where the mean size is within the margin. Agreement between methods doesn't show that they're right.", "quantities": [{"quantity": "heaped less flat, for the whole cluster (positive if flat is lower), in eV", "methods_and_checks": ["Slab DFT in our DFT code, on the lowest flat and heaped clusters that a search with learned potentials and DFT found. Each semilocal method relaxed those, and any hybrid's or VASP's values are single points. A positive binding is a gain. One that breaks or much stretches a bond of the slab counts as reacted, and is used only where no other was found, or where most clusters react. A cluster is heaped if an atom sits on top of others, or stands over 1.2 Å above one and clearly further from the slab, so an upright one counts. Any other is called flat, and can be tilted, puckered or even three-dimensional. Either may be a saddle. This method missed our own marks against measurements. In r²SCAN+rVV10, dimers' binding on metals had a median error of 47% (0.09 eV; always guessing the measured median gives 34%), too strong in 6 of 14, with the right sign in 10 of 11 changes over 0.1 eV. Lone atoms' binding, nearly all on metals, had a median error of 26% (0.53 eV; always guessing the measured median gives 15%), too strong in 21 of 26, with the right sign in 48 of 62 changes over 0.1 eV. Whether the flat cluster of six is the lower gave the observed wetting in 50 of 59 pairs, and wrongly said 'wets' in 9 and 'does not wet' in 0, while guessing that metals alone are wetted gets 50. No nitride, silica or passivated face was among these. The search can miss a form's lowest cluster, and the slab, its mesh or a sheet's cell can be too small. A search of twice the effort from another seed, on 25 random pairs whose surface mostly stays intact, ended over 0.1 eV lower for 8 of 129 structures and as much higher for 1 (by at most 1.2 eV, or 11% of that one's binding against free atoms). It found 6 forms that the first hadn't, and missed 3. With a denser mesh (and a metal one layer thicker) or a wider sheet, the binding per atom of 12 clusters of four against free atoms moved by at most 0.09 eV (2%). Heaped less flat moved by at most 0.11 eV (10% of its mean size), but for one case whose new search missed the lowest heap, by 2.0 eV."], "members": [{"member": "4H-SiC(0001), with one H on each top Si atom", "note": "Its own record lists doubts.", "r²SCAN+rVV10": -1.53, "PBEsol": -1.87, "rev-vdW-DF2": -1.57, "HSE06+D3(BJ)": -1.29}, {"member": "Ag(111)", "note": "Its own record lists doubts.", "r²SCAN+rVV10": 0.32, "RPBE": 0.08, "PBEsol": 0.41}, {"member": "Ir(111)", "note": "Its own record lists doubts.", "r²SCAN+rVV10": 2.07, "RPBE": 1.75, "PBEsol": 1.96}, {"member": "Mo(110)", "note": "Its own record lists doubts.", "r²SCAN+rVV10": 1.22, "RPBE": 1.05, "PBEsol": 1.19}, {"member": "Mo(110), with half a layer of O in threefold hollows (2×1)", "note": "A reacted structure lies 1.9 eV lower in r²SCAN+rVV10. Its own record lists doubts.", "r²SCAN+rVV10": 0.56, "RPBE": 0.22, "PBEsol": 0.45}, {"member": "Pt(111)", "note": "Its own record lists doubts.", "r²SCAN+rVV10": 1.8, "RPBE": 1.51, "PBEsol": 1.72}, {"member": "Rh(111)", "note": "Its own record lists doubts.", "PBEsol": 1.79, "r²SCAN+rVV10": 1.91, "RPBE": 1.58}, {"member": "Ru(0001)", "note": "Its own record lists doubts.", "r²SCAN+rVV10": 1.63, "RPBE": 1.27, "PBEsol": 1.54}, {"member": "Ru(0001), with a full layer of H in fcc hollows", "note": "A reacted structure lies 0.6 eV lower in r²SCAN+rVV10. Its own record lists doubts.", "r²SCAN+rVV10": 0.64, "RPBE": 0.29, "PBEsol": 0.77}, {"member": "Ru(0001), with a quarter layer of O in hcp hollows (2×2)", "note": "Its own record lists doubts.", "r²SCAN+rVV10": 0.95, "RPBE": 0.73, "PBEsol": 0.99}, {"member": "Si(100)-(2×1), with one H on each dimer atom", "note": "Its own record lists doubts.", "r²SCAN+rVV10": -1.74, "PBEsol": -1.97, "rev-vdW-DF2": -1.71, "HSE06+D3(BJ)": -1.68}, {"member": "Si(111), with one CH₃ on each top Si atom", "note": "A cluster on top may be only metastable, and bindings can't be compared between metals here. Its own record lists doubts.", "r²SCAN+rVV10": -1.44, "PBEsol": -1.58, "rev-vdW-DF2": -1.32, "HSE06+D3(BJ)": -1.33}, {"member": "Si(111), with one H on each top Si atom", "note": "Its flat form's atoms differ in height by 1.0 Å, so that form isn't a level layer. In PBEsol its lone adatom is another, from a wider search. Its own record lists doubts.", "r²SCAN+rVV10": -1.45, "rev-vdW-DF2": -1.29, "HSE06+D3(BJ)": -1.24}, {"member": "Ta(110)", "note": "Its own record lists doubts.", "r²SCAN+rVV10": 1.19, "RPBE": 0.95, "PBEsol": 1.09}, {"member": "Ti(0001)", "note": "Its own record lists doubts.", "PBEsol": 0.71, "r²SCAN+rVV10": 0.54, "RPBE": 0.58}, {"member": "W(110)", "note": "Its own record lists doubts.", "r²SCAN+rVV10": 1.41, "RPBE": 1.19, "PBEsol": 1.34}, {"member": "W(110), with half a layer of O in threefold hollows (2×1)", "note": "Its flat form's atoms differ in height by 0.9 Å, so that form isn't a level layer. Its own record lists doubts.", "r²SCAN+rVV10": 0.7, "RPBE": 0.33, "PBEsol": 0.7}, {"member": "a free monolayer of MoS₂, with one top S in 16 missing", "note": "Its flat form's atoms differ in height by 2.0 Å, so that form isn't a level layer. Its own record lists doubts.", "r²SCAN+rVV10": -0.91, "PBEsol": -0.99, "rev-vdW-DF2": -0.8, "HSE06+D3(BJ)": -0.66}, {"member": "bare C54-TiSi₂(001)", "note": "Its own record lists doubts.", "r²SCAN+rVV10": 1.09, "RPBE": 0.74, "PBEsol": 0.87}, {"member": "bare CoSi₂(111), ending in a Si–Co–Si trilayer", "note": "Its own record lists doubts.", "r²SCAN+rVV10": 0.83, "RPBE": 0.93}, {"member": "bare GaAs(110)", "note": "Its flat form's atoms differ in height by 1.3 Å, so that form isn't a level layer. Its own record lists doubts.", "r²SCAN+rVV10": 0.21, "PBEsol": 0.28, "HSE06+D3(BJ)": 0.39}, {"member": "bare Ge(100), with buckled dimers (p(2×2))", "note": "Its flat form's atoms differ in height by 1.1 Å, so that form isn't a level layer. Its own record lists doubts.", "r²SCAN+rVV10": 0.43, "PBEsol": 0.56, "rev-vdW-DF2": 0.45}, {"member": "bare MgO(100)", "note": "Its flat form's atoms differ in height by 1.0 Å, so that form isn't a level layer. Its own record lists doubts.", "r²SCAN+rVV10": -0.86, "PBEsol": -0.95, "rev-vdW-DF2": -0.92, "HSE06+D3(BJ)": -0.61}, {"member": "bare RuO₂(110)", "note": "Its flat form's atoms differ in height by 1.0 Å, so that form isn't a level layer. Its own record lists doubts.", "PBEsol": 0.93, "r²SCAN+rVV10": 1.06, "RPBE": 0.71}, {"member": "bare Si(100), with buckled dimers (p(2×2))", "note": "Its flat form's atoms differ in height by 1.1 Å, so that form isn't a level layer. In rev-vdW-DF2 its lone adatom is another, from a wider search. Its own record lists doubts.", "r²SCAN+rVV10": 0.52, "PBEsol": 0.68, "rev-vdW-DF2": 0.74, "HSE06+D3(BJ)": 0.52}, {"member": "bare TaC(100)", "note": "Its own record lists doubts.", "r²SCAN+rVV10": 0.59, "RPBE": 0.5, "PBEsol": 0.65}, {"member": "bare TiC(100)", "note": "Its own record lists doubts.", "r²SCAN+rVV10": 1.01, "RPBE": 0.75, "PBEsol": 0.98}, {"member": "bare TiN(100)", "note": "Its own record lists doubts.", "r²SCAN+rVV10": -0.2, "RPBE": -0.61, "PBEsol": -0.06}, {"member": "bare ZrN(100)", "note": "Its flat form's atoms differ in height by 1.1 Å, so that form isn't a level layer. Its own record lists doubts.", "r²SCAN+rVV10": 0.31, "RPBE": 0.3, "PBEsol": 0.06}, {"member": "bare cubic TaN(100), distorted", "note": "Its own record lists doubts.", "PBEsol": 0.14}, {"member": "bare tetragonal W₂N(001), of the β-Mo₂N type", "note": "Its own record lists doubts.", "PBEsol": 0.02, "r²SCAN+rVV10": 0.0, "RPBE": 0.04}, {"member": "bare α-Al₂O₃(0001)", "note": "Its flat form's atoms differ in height by 1.4 Å, so that form isn't a level layer. Its own record lists doubts.", "r²SCAN+rVV10": -0.44, "PBEsol": -0.71, "rev-vdW-DF2": -0.31, "HSE06+D3(BJ)": -0.31}, {"member": "bare β-Mo₂N(001)", "note": "Its own record lists doubts.", "PBEsol": 0.13, "r²SCAN+rVV10": 0.04, "RPBE": 0.09}, {"member": "bare β-Si₃N₄(0001)", "note": "Its own record lists doubts.", "r²SCAN+rVV10": 1.7, "PBEsol": 1.65, "rev-vdW-DF2": 1.82, "HSE06+D3(BJ)": 1.88}, {"member": "graphene", "note": "Its own record lists doubts.", "r²SCAN+rVV10": -1.37, "PBEsol": -1.61, "rev-vdW-DF2": -1.24}, {"member": "hydroxylated α-Al₂O₃(0001), with 15.3 bridging OH per nm²", "note": "Its flat form's atoms differ in height by 1.1 Å, so that form isn't a level layer. Its own record lists doubts.", "r²SCAN+rVV10": -0.96, "PBEsol": -1.08, "rev-vdW-DF2": -0.86, "HSE06+D3(BJ)": -0.77}, {"member": "monolayer 1T-HfS₂", "note": "Its own record lists doubts.", "r²SCAN+rVV10": -0.64, "PBEsol": -0.31, "rev-vdW-DF2": -0.24, "HSE06+D3(BJ)": -0.39}, {"member": "monolayer 1T-PtSe₂", "note": "Its own record lists doubts.", "r²SCAN+rVV10": -0.9, "PBEsol": -0.91, "rev-vdW-DF2": -0.71, "HSE06+D3(BJ)": -0.44}, {"member": "monolayer 1T-SnS₂", "note": "Its own record lists doubts.", "r²SCAN+rVV10": 0.07, "PBEsol": 0.04, "rev-vdW-DF2": 0.39, "HSE06+D3(BJ)": 0.54}, {"member": "monolayer MoSe₂", "note": "Its own record lists doubts.", "r²SCAN+rVV10": -1.3, "PBEsol": -1.5, "rev-vdW-DF2": -1.25, "HSE06+D3(BJ)": -0.85}, {"member": "monolayer MoS₂", "note": "Its own record lists doubts.", "r²SCAN+rVV10": -1.23, "PBEsol": -1.4, "rev-vdW-DF2": -1.14, "HSE06+D3(BJ)": -0.79}, {"member": "monolayer MoTe₂", "note": "Its flat form's atoms differ in height by 0.9 Å, so that form isn't a level layer. In PBEsol its lone adatom is another, from a wider search. Its own record lists doubts.", "r²SCAN+rVV10": -1.21, "PBEsol": -1.25, "rev-vdW-DF2": -1.15, "HSE06+D3(BJ)": -0.71}, {"member": "monolayer WSe₂", "note": "Its flat form's atoms differ in height by 1.1 Å, so that form isn't a level layer. Its own record lists doubts.", "r²SCAN+rVV10": -1.1, "PBEsol": -1.14, "rev-vdW-DF2": -0.96, "HSE06+D3(BJ)": -0.63}, {"member": "monolayer WS₂", "note": "Its flat form's atoms differ in height by 1.2 Å, so that form isn't a level layer. Its own record lists doubts.", "r²SCAN+rVV10": -1.09, "PBEsol": -1.14, "rev-vdW-DF2": -0.92, "HSE06+D3(BJ)": -0.65}, {"member": "monolayer h-BN", "note": "Its own record lists doubts.", "r²SCAN+rVV10": -1.4, "PBEsol": -1.61, "rev-vdW-DF2": -1.28, "HSE06+D3(BJ)": -1.23}, {"member": "α-cristobalite SiO₂(101) with 2.4 OSiMe₃ and 2.4 OH per nm²", "note": "Its flat form's atoms differ in height by 1.1 Å, so that form isn't a level layer. Its own record lists doubts.", "r²SCAN+rVV10": -1.59, "PBEsol": -1.6, "rev-vdW-DF2": -1.45, "HSE06+D3(BJ)": -1.59}, {"member": "α-cristobalite SiO₂(101) with 4.9 F per nm²", "note": "Its flat form's atoms differ in height by 0.9 Å, so that form isn't a level layer. Its own record lists doubts.", "r²SCAN+rVV10": -1.55, "PBEsol": -1.66, "rev-vdW-DF2": -1.44, "HSE06+D3(BJ)": -1.49}, {"member": "α-cristobalite SiO₂(101) with 4.9 single silanols per nm²", "note": "Its flat form's atoms differ in height by 1.8 Å, so that form isn't a level layer. Its own record lists doubts.", "r²SCAN+rVV10": -1.41, "PBEsol": -1.5, "rev-vdW-DF2": -1.33, "HSE06+D3(BJ)": -1.32}, {"member": "β-Si₃N₄(10-10) with 4.5 NH₂ and 4.5 NH per nm²", "note": "Its flat form's atoms differ in height by 1.5 Å, so that form isn't a level layer. Its own record lists doubts.", "r²SCAN+rVV10": -1.42, "PBEsol": -1.48, "rev-vdW-DF2": -1.31, "HSE06+D3(BJ)": -1.31}]}, {"quantity": "binding per atom, against lone adatoms, in eV", "methods_and_checks": ["Slab DFT in our DFT code, on the lowest flat and heaped clusters that a search with learned potentials and DFT found. Each semilocal method relaxed those, and any hybrid's or VASP's values are single points. A positive binding is a gain. One that breaks or much stretches a bond of the slab counts as reacted, and is used only where no other was found, or where most clusters react. A cluster is heaped if an atom sits on top of others, or stands over 1.2 Å above one and clearly further from the slab, so an upright one counts. Any other is called flat, and can be tilted, puckered or even three-dimensional. Either may be a saddle. This method missed our own marks against measurements. In r²SCAN+rVV10, dimers' binding on metals had a median error of 47% (0.09 eV; always guessing the measured median gives 34%), too strong in 6 of 14, with the right sign in 10 of 11 changes over 0.1 eV. Lone atoms' binding, nearly all on metals, had a median error of 26% (0.53 eV; always guessing the measured median gives 15%), too strong in 21 of 26, with the right sign in 48 of 62 changes over 0.1 eV. Whether the flat cluster of six is the lower gave the observed wetting in 50 of 59 pairs, and wrongly said 'wets' in 9 and 'does not wet' in 0, while guessing that metals alone are wetted gets 50. No nitride, silica or passivated face was among these. The search can miss a form's lowest cluster, and the slab, its mesh or a sheet's cell can be too small. A search of twice the effort from another seed, on 25 random pairs whose surface mostly stays intact, ended over 0.1 eV lower for 8 of 129 structures and as much higher for 1 (by at most 1.2 eV, or 11% of that one's binding against free atoms). It found 6 forms that the first hadn't, and missed 3. With a denser mesh (and a metal one layer thicker) or a wider sheet, the binding per atom of 12 clusters of four against free atoms moved by at most 0.09 eV (2%). Heaped less flat moved by at most 0.11 eV (10% of its mean size), but for one case whose new search missed the lowest heap, by 2.0 eV."], "members": [{"member": "4H-SiC(0001), with one H on each top Si atom", "note": "Its own record lists doubts.", "r²SCAN+rVV10": 2.24, "PBEsol": 2.43, "rev-vdW-DF2": 2.24, "HSE06+D3(BJ)": 2.12}, {"member": "Ag(111)", "note": "Its own record lists doubts.", "r²SCAN+rVV10": 0.66, "RPBE": 0.61, "PBEsol": 0.63}, {"member": "Ir(111)", "note": "Its own record lists doubts.", "r²SCAN+rVV10": 0.03, "RPBE": -0.03, "PBEsol": 0.04}, {"member": "Mo(110)", "note": "Its own record lists doubts.", "r²SCAN+rVV10": 0.07, "RPBE": 0.04, "PBEsol": 0.1}, {"member": "Mo(110), with half a layer of O in threefold hollows (2×1)", "note": "A reacted structure lies 1.9 eV lower in r²SCAN+rVV10. Its own record lists doubts.", "r²SCAN+rVV10": -0.01, "RPBE": -0.09, "PBEsol": -0.01}, {"member": "Pt(111)", "note": "Its own record lists doubts.", "r²SCAN+rVV10": -0.43, "RPBE": -0.44, "PBEsol": -0.38}, {"member": "Rh(111)", "note": "Its own record lists doubts.", "PBEsol": 0.07, "r²SCAN+rVV10": 0.08, "RPBE": 0.02}, {"member": "Ru(0001)", "note": "Its own record lists doubts.", "r²SCAN+rVV10": 0.17, "RPBE": 0.11, "PBEsol": 0.2}, {"member": "Ru(0001), with a full layer of H in fcc hollows", "note": "The lone adatom has pushed an H beneath the metal's top layer. So a binding against lone adatoms counts that gain for every one of them, and doesn't say how atoms bind when they meet on the intact surface. A reacted structure lies 0.6 eV lower in r²SCAN+rVV10. Its own record lists doubts.", "r²SCAN+rVV10": -0.14, "RPBE": -0.17, "PBEsol": -0.11}, {"member": "Ru(0001), with a quarter layer of O in hcp hollows (2×2)", "note": "Its own record lists doubts.", "r²SCAN+rVV10": 0.0, "RPBE": -0.12, "PBEsol": 0.02}, {"member": "Si(100)-(2×1), with one H on each dimer atom", "note": "Its own record lists doubts.", "r²SCAN+rVV10": 1.74, "PBEsol": 1.35, "rev-vdW-DF2": 1.61, "HSE06+D3(BJ)": 1.62}, {"member": "Si(111), with one CH₃ on each top Si atom", "note": "A cluster on top may be only metastable, and bindings can't be compared between metals here. Its own record lists doubts.", "r²SCAN+rVV10": 2.34, "PBEsol": 2.57, "rev-vdW-DF2": 2.35, "HSE06+D3(BJ)": 2.27}, {"member": "Si(111), with one H on each top Si atom", "note": "Its flat form's atoms differ in height by 1.0 Å, so that form isn't a level layer. In PBEsol its lone adatom is another, from a wider search. Its own record lists doubts.", "r²SCAN+rVV10": 1.95, "PBEsol": 1.84, "rev-vdW-DF2": 1.95, "HSE06+D3(BJ)": 1.85}, {"member": "Ta(110)", "note": "Its own record lists doubts.", "r²SCAN+rVV10": 0.33, "RPBE": 0.25, "PBEsol": 0.35}, {"member": "Ti(0001)", "note": "Its own record lists doubts.", "PBEsol": 0.14, "r²SCAN+rVV10": 0.11, "RPBE": 0.01}, {"member": "W(110)", "note": "Its own record lists doubts.", "r²SCAN+rVV10": 0.12, "RPBE": 0.09, "PBEsol": 0.15}, {"member": "W(110), with half a layer of O in threefold hollows (2×1)", "note": "Its flat form's atoms differ in height by 0.9 Å, so that form isn't a level layer. Its own record lists doubts.", "r²SCAN+rVV10": -0.01, "RPBE": -0.1, "PBEsol": -0.03}, {"member": "a free monolayer of MoS₂, with one top S in 16 missing", "note": "The lone adatom sits in the cell's one vacancy, so a binding against lone adatoms or smaller clusters sets one cluster on one vacancy against parts that each have their own. It's far weaker than the binding of an atom that arrives over the perfect sheet, and a negative value doesn't mean that the atoms repel. Its flat form's atoms differ in height by 2.0 Å, so that form isn't a level layer. Its own record lists doubts.", "r²SCAN+rVV10": -0.43, "PBEsol": -0.38, "rev-vdW-DF2": -0.36, "HSE06+D3(BJ)": -0.71}, {"member": "bare C54-TiSi₂(001)", "note": "Its own record lists doubts.", "r²SCAN+rVV10": -0.11, "RPBE": -0.08, "PBEsol": -0.04}, {"member": "bare CoSi₂(111), ending in a Si–Co–Si trilayer", "note": "Its own record lists doubts.", "r²SCAN+rVV10": -0.52, "RPBE": -0.53}, {"member": "bare GaAs(110)", "note": "Its flat form's atoms differ in height by 1.3 Å, so that form isn't a level layer. Its own record lists doubts.", "r²SCAN+rVV10": 0.53, "PBEsol": 0.45, "rev-vdW-DF2": 0.44, "HSE06+D3(BJ)": 0.6}, {"member": "bare Ge(100), with buckled dimers (p(2×2))", "note": "Its flat form's atoms differ in height by 1.1 Å, so that form isn't a level layer. Its own record lists doubts.", "r²SCAN+rVV10": 0.35, "rev-vdW-DF2": 0.29}, {"member": "bare MgO(100)", "note": "Its flat form's atoms differ in height by 1.0 Å, so that form isn't a level layer. Its own record lists doubts.", "r²SCAN+rVV10": 1.36, "PBEsol": 1.64, "rev-vdW-DF2": 1.52, "HSE06+D3(BJ)": 1.4}, {"member": "bare RuO₂(110)", "note": "Its flat form's atoms differ in height by 1.0 Å, so that form isn't a level layer. Its own record lists doubts.", "PBEsol": -0.07, "r²SCAN+rVV10": -0.3, "RPBE": -0.25}, {"member": "bare Si(100), with buckled dimers (p(2×2))", "note": "Its flat form's atoms differ in height by 1.1 Å, so that form isn't a level layer. In rev-vdW-DF2 its lone adatom is another, from a wider search. Its own record lists doubts.", "r²SCAN+rVV10": 0.28, "PBEsol": 0.32, "rev-vdW-DF2": 0.32, "HSE06+D3(BJ)": 0.34}, {"member": "bare TaC(100)", "note": "Its own record lists doubts.", "r²SCAN+rVV10": -0.01, "RPBE": 0.03, "PBEsol": 0.06}, {"member": "bare TiC(100)", "note": "Its own record lists doubts.", "r²SCAN+rVV10": 0.96, "RPBE": 0.85, "PBEsol": 0.93}, {"member": "bare TiN(100)", "note": "Its own record lists doubts.", "r²SCAN+rVV10": 0.21, "RPBE": 0.42, "PBEsol": 0.31}, {"member": "bare ZrN(100)", "note": "Its flat form's atoms differ in height by 1.1 Å, so that form isn't a level layer. Its own record lists doubts.", "r²SCAN+rVV10": -0.27, "RPBE": -0.11, "PBEsol": -0.1}, {"member": "bare cubic TaN(100), distorted", "note": "Its own record lists doubts.", "PBEsol": 0.05, "r²SCAN+rVV10": 0.03}, {"member": "bare tetragonal W₂N(001), of the β-Mo₂N type", "note": "Its own record lists doubts.", "PBEsol": -0.39, "r²SCAN+rVV10": -0.42, "RPBE": -0.35}, {"member": "bare α-Al₂O₃(0001)", "note": "Its flat form's atoms differ in height by 1.4 Å, so that form isn't a level layer. Its own record lists doubts.", "r²SCAN+rVV10": 1.2, "PBEsol": 1.23, "rev-vdW-DF2": 1.05, "HSE06+D3(BJ)": 1.24}, {"member": "bare β-Mo₂N(001)", "note": "Its own record lists doubts.", "PBEsol": -0.2, "r²SCAN+rVV10": -0.23, "RPBE": -0.14}, {"member": "bare β-Si₃N₄(0001)", "note": "Its own record lists doubts.", "r²SCAN+rVV10": 0.49, "PBEsol": 0.47, "rev-vdW-DF2": 0.39, "HSE06+D3(BJ)": 0.49}, {"member": "graphene", "note": "Its own record lists doubts.", "r²SCAN+rVV10": 2.31, "PBEsol": 2.48, "rev-vdW-DF2": 2.26}, {"member": "hydroxylated α-Al₂O₃(0001), with 15.3 bridging OH per nm²", "note": "Its flat form's atoms differ in height by 1.1 Å, so that form isn't a level layer. Its own record lists doubts.", "r²SCAN+rVV10": 1.48, "PBEsol": 1.76, "rev-vdW-DF2": 1.56, "HSE06+D3(BJ)": 1.46}, {"member": "monolayer 1T-HfS₂", "note": "Its own record lists doubts.", "r²SCAN+rVV10": 0.79, "PBEsol": 0.3, "rev-vdW-DF2": 0.45, "HSE06+D3(BJ)": 0.91}, {"member": "monolayer 1T-PtSe₂", "note": "Its own record lists doubts.", "r²SCAN+rVV10": 1.19, "PBEsol": 1.05, "rev-vdW-DF2": 0.97, "HSE06+D3(BJ)": 1.23}, {"member": "monolayer 1T-SnS₂", "note": "Its own record lists doubts.", "r²SCAN+rVV10": 0.49, "PBEsol": 0.14, "rev-vdW-DF2": 0.1, "HSE06+D3(BJ)": 0.67}, {"member": "monolayer MoSe₂", "note": "Its own record lists doubts.", "r²SCAN+rVV10": 1.68, "PBEsol": 1.85, "rev-vdW-DF2": 1.66, "HSE06+D3(BJ)": 1.55}, {"member": "monolayer MoS₂", "note": "Its own record lists doubts.", "r²SCAN+rVV10": 1.61, "PBEsol": 1.77, "rev-vdW-DF2": 1.57, "HSE06+D3(BJ)": 1.5}, {"member": "monolayer MoTe₂", "note": "Its flat form's atoms differ in height by 0.9 Å, so that form isn't a level layer. In PBEsol its lone adatom is another, from a wider search. Its own record lists doubts.", "r²SCAN+rVV10": 1.6, "PBEsol": 1.71, "rev-vdW-DF2": 1.6, "HSE06+D3(BJ)": 1.44}, {"member": "monolayer WSe₂", "note": "Its flat form's atoms differ in height by 1.1 Å, so that form isn't a level layer. Its own record lists doubts.", "r²SCAN+rVV10": 1.81, "PBEsol": 1.97, "rev-vdW-DF2": 1.79, "HSE06+D3(BJ)": 1.67}, {"member": "monolayer WS₂", "note": "Its flat form's atoms differ in height by 1.2 Å, so that form isn't a level layer. Its own record lists doubts.", "r²SCAN+rVV10": 1.77, "PBEsol": 1.93, "rev-vdW-DF2": 1.73, "HSE06+D3(BJ)": 1.65}, {"member": "monolayer h-BN", "note": "Its own record lists doubts.", "r²SCAN+rVV10": 2.22, "PBEsol": 2.44, "rev-vdW-DF2": 2.23, "HSE06+D3(BJ)": 2.19}, {"member": "α-cristobalite SiO₂(101) with 2.4 OSiMe₃ and 2.4 OH per nm²", "note": "In r²SCAN+rVV10 the lone adatom has sunk into the surface, while 6 of the 6 atoms of the cluster that the energies use lie over 1.5 Å higher. So its bindings against lone adatoms include the cost of bringing those up, and don't say how atoms bind when they meet on top of the surface. Its flat form's atoms differ in height by 1.1 Å, so that form isn't a level layer. Its own record lists doubts.", "r²SCAN+rVV10": 2.07, "PBEsol": 2.38, "rev-vdW-DF2": 2.11, "HSE06+D3(BJ)": 1.97}, {"member": "α-cristobalite SiO₂(101) with 4.9 F per nm²", "note": "Its flat form's atoms differ in height by 0.9 Å, so that form isn't a level layer. Its own record lists doubts.", "r²SCAN+rVV10": 2.46, "PBEsol": 2.76, "rev-vdW-DF2": 2.47, "HSE06+D3(BJ)": 2.4}, {"member": "α-cristobalite SiO₂(101) with 4.9 single silanols per nm²", "note": "Its flat form's atoms differ in height by 1.8 Å, so that form isn't a level layer. Its own record lists doubts.", "r²SCAN+rVV10": 2.01, "PBEsol": 2.22, "rev-vdW-DF2": 2.05, "HSE06+D3(BJ)": 2.0}, {"member": "β-Si₃N₄(10-10) with 4.5 NH₂ and 4.5 NH per nm²", "note": "Its flat form's atoms differ in height by 1.5 Å, so that form isn't a level layer. Its own record lists doubts.", "r²SCAN+rVV10": 1.43, "PBEsol": 1.68, "rev-vdW-DF2": 1.49, "HSE06+D3(BJ)": 1.38}]}]}